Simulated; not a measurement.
{"series": "O replaced by 2 F, on bare rutile TiO₂(110)", "what_changes": "the coverage", "about": "These values are gathered from the members' own records, and the series may have further members that aren't given here. A pair of members is compared in the methods that have both. The methods disagree on it if two put it in opposite orders, each by more than any stated margin, and it's otherwise too close to tell if one is within that margin. Signs are counted likewise. A percentage is null where the mean size is within the margin. Agreement between methods doesn't show that they're right.", "quantities": [{"quantity": "the mean energy of O(surface) + 2 HF(g) → 2 F(surface) + H₂O(g), in eV", "methods_and_checks": ["r²SCAN+rVV10, on the lowest structures that a search on learned potentials and DFT's relaxations found. A mean or a change counts from the starting surface. RPBE, rev-vdW-DF2 and HSE06 are single points on the r²SCAN+rVV10 structures and lattice, and of those only rev-vdW-DF2 has dispersion. The cell keeps the untreated lattice, so a modified layer can be strained. Energies have no zero-point, thermal or spin–orbit terms, and none is a barrier. These values haven't been checked against measurements."], "members": [{"member": "0.9 per nm², or 1/6 for each (1×1) cell of the unreconstructed face", "note": "Back bonds broken in the cell, besides those of the atoms that were exchanged: 1. Added atoms that lie beneath a neighbour: 0.", "r²SCAN+rVV10": -2.06, "RPBE": -1.51, "rev-vdW-DF2": -1.81, "HSE06": -1.82}, {"member": "1.7 per nm², or 1/3 for each (1×1) cell of the unreconstructed face", "note": "Back bonds broken in the cell, besides those of the atoms that were exchanged: 2. Added atoms that lie beneath a neighbour: 0.", "r²SCAN+rVV10": -1.99, "RPBE": -1.44, "rev-vdW-DF2": -1.74, "HSE06": -1.74}, {"member": "2.6 per nm², or 1/2 for each (1×1) cell of the unreconstructed face", "note": "The added atoms lie on the surface, and break none of its back bonds.", "r²SCAN+rVV10": -1.86, "RPBE": -1.28, "rev-vdW-DF2": -1.61, "HSE06": -1.59}, {"member": "3.5 per nm², or 2/3 for each (1×1) cell of the unreconstructed face", "note": "The added atoms lie on the surface, and break none of its back bonds.", "r²SCAN+rVV10": -1.76, "RPBE": -1.18, "rev-vdW-DF2": -1.52, "HSE06": -1.48}, {"member": "5.2 per nm², or 1 for each (1×1) cell of the unreconstructed face", "note": "Back bonds broken in the cell, besides those of the atoms that were exchanged: 0. Added atoms that lie beneath a neighbour: 2.", "r²SCAN+rVV10": -1.56, "RPBE": -1.03, "rev-vdW-DF2": -1.33, "HSE06": -1.27}, {"member": "7.8 per nm², or 3/2 for each (1×1) cell of the unreconstructed face", "note": "Back bonds broken in the cell, besides those of the atoms that were exchanged: 4. Added atoms that lie beneath a neighbour: 8. Atoms other than H, N, O, S and halogens that lie over 1.2 Å from the starting places that they best match: 3 Ti (up to 2.0 Å; 3 lifted by over 1.5 Å, and at most 1.6).", "r²SCAN+rVV10": -1.42, "RPBE": -1.03, "rev-vdW-DF2": -1.22, "HSE06": -1.19}], "agreement": {"margin": 0.03, "all methods": {"on_each_member's_sign": {"agree": 6, "disagree": 0}, "on_each_pair's_order": {"agree": 14, "disagree": 0, "too_close_to_tell": 1}}, "RPBE against r²SCAN+rVV10": {"on_each_member's_sign": {"agree": 6, "disagree": 0}, "on_each_pair's_order": {"agree": 14, "disagree": 0, "too_close_to_tell": 1}, "mean_difference": 0.53, "mean_absolute_difference_as_percent_of_the_mean_size": 29.9, "mean_absolute_difference_in_changes_between_members_as_percent_of_their_mean_size": 24.0}, "rev-vdW-DF2 against r²SCAN+rVV10": {"on_each_member's_sign": {"agree": 6, "disagree": 0}, "on_each_pair's_order": {"agree": 15, "disagree": 0}, "mean_difference": 0.237, "mean_absolute_difference_as_percent_of_the_mean_size": 13.3, "mean_absolute_difference_in_changes_between_members_as_percent_of_their_mean_size": 7.0}, "HSE06 against r²SCAN+rVV10": {"on_each_member's_sign": {"agree": 6, "disagree": 0}, "on_each_pair's_order": {"agree": 15, "disagree": 0}, "mean_difference": 0.26, "mean_absolute_difference_as_percent_of_the_mean_size": 14.6, "mean_absolute_difference_in_changes_between_members_as_percent_of_their_mean_size": 9.6}}}, {"quantity": "the rise of the vacuum level over the slab's inside, in eV", "methods_and_checks": [{"for": ["0.9 per nm², or 1/6 for each (1×1) cell of the unreconstructed face", "1.7 per nm², or 1/3 for each (1×1) cell of the unreconstructed face", "5.2 per nm², or 1 for each (1×1) cell of the unreconstructed face", "7.8 per nm², or 3/2 for each (1×1) cell of the unreconstructed face"], "about": "r²SCAN+rVV10, on the lowest structures that a search on learned potentials and DFT's relaxations found. A mean or a change counts from the starting surface. RPBE, rev-vdW-DF2 and HSE06 are single points on the r²SCAN+rVV10 structures and lattice, and of those only rev-vdW-DF2 has dispersion. The cell keeps the untreated lattice, so a modified layer can be strained. Energies have no zero-point, thermal or spin–orbit terms, and none is a barrier. These values haven't been checked against measurements. A rebuilt layer's shift of levels depends on the structure that its search ended in, which all the methods share. In 76 such layers a second search moved it by a mean 22% (0.24 eV) in r²SCAN+rVV10, and by up to 2 eV, with a change of sign. It moved 78 plain overlayers' shifts by a mean 4%, and seven of those by 0.05 to 0.5 eV."}, {"for": ["2.6 per nm², or 1/2 for each (1×1) cell of the unreconstructed face", "3.5 per nm², or 2/3 for each (1×1) cell of the unreconstructed face"], "about": "r²SCAN+rVV10, on the lowest structures that a search on learned potentials and DFT's relaxations found. A mean or a change counts from the starting surface. RPBE, rev-vdW-DF2 and HSE06 are single points on the r²SCAN+rVV10 structures and lattice, and of those only rev-vdW-DF2 has dispersion. The cell keeps the untreated lattice, so a modified layer can be strained. Energies have no zero-point, thermal or spin–orbit terms, and none is a barrier. These values haven't been checked against measurements."}], "members": [{"member": "0.9 per nm², or 1/6 for each (1×1) cell of the unreconstructed face", "r²SCAN+rVV10": 0.3, "RPBE": 0.3, "rev-vdW-DF2": 0.29, "HSE06": 0.32}, {"member": "1.7 per nm², or 1/3 for each (1×1) cell of the unreconstructed face", "r²SCAN+rVV10": 0.62, "RPBE": 0.62, "rev-vdW-DF2": 0.6, "HSE06": 0.66}, {"member": "2.6 per nm², or 1/2 for each (1×1) cell of the unreconstructed face", "r²SCAN+rVV10": 0.89, "RPBE": 0.89, "rev-vdW-DF2": 0.85, "HSE06": 0.94}, {"member": "3.5 per nm², or 2/3 for each (1×1) cell of the unreconstructed face", "r²SCAN+rVV10": 1.19, "RPBE": 1.18, "rev-vdW-DF2": 1.13, "HSE06": 1.26}, {"member": "5.2 per nm², or 1 for each (1×1) cell of the unreconstructed face", "r²SCAN+rVV10": 1.73, "RPBE": 1.67, "rev-vdW-DF2": 1.61, "HSE06": 1.88}, {"member": "7.8 per nm², or 3/2 for each (1×1) cell of the unreconstructed face", "r²SCAN+rVV10": 1.45, "RPBE": 1.41, "rev-vdW-DF2": 1.36, "HSE06": 1.55}], "agreement": {"margin": 0.03, "all methods": {"on_each_member's_sign": {"agree": 6, "disagree": 0}, "on_each_pair's_order": {"agree": 15, "disagree": 0}}, "RPBE against r²SCAN+rVV10": {"on_each_member's_sign": {"agree": 6, "disagree": 0}, "on_each_pair's_order": {"agree": 15, "disagree": 0}, "mean_difference": -0.0183, "mean_absolute_difference_as_percent_of_the_mean_size": 1.8, "mean_absolute_difference_in_changes_between_members_as_percent_of_their_mean_size": 4.3}, "rev-vdW-DF2 against r²SCAN+rVV10": {"on_each_member's_sign": {"agree": 6, "disagree": 0}, "on_each_pair's_order": {"agree": 15, "disagree": 0}, "mean_difference": -0.0567, "mean_absolute_difference_as_percent_of_the_mean_size": 5.5, "mean_absolute_difference_in_changes_between_members_as_percent_of_their_mean_size": 7.8}, "HSE06 against r²SCAN+rVV10": {"on_each_member's_sign": {"agree": 6, "disagree": 0}, "on_each_pair's_order": {"agree": 15, "disagree": 0}, "mean_difference": 0.0717, "mean_absolute_difference_as_percent_of_the_mean_size": 7.0, "mean_absolute_difference_in_changes_between_members_as_percent_of_their_mean_size": 8.6}}}, {"quantity": "the energy to take off TiF₄(g), in eV", "methods_and_checks": ["r²SCAN+rVV10. Each value is one local removal from the lowest structure that a search found, with ligands from within 5 Å. What stays behind was only relaxed, so a value is an upper bound, and can jump by several eV between members with the atom that was within reach and how well its hole heals. All the methods share those structures, so their agreement doesn't make such a jump a trend in etching. None has been checked against a measurement. RPBE, rev-vdW-DF2 and HSE06 are single points on the r²SCAN+rVV10 structures and lattice, and of those only rev-vdW-DF2 has dispersion. The cell keeps the untreated lattice, so a modified layer can be strained. Energies have no zero-point, thermal or spin–orbit terms, and none is a barrier."], "members": [{"member": "1.7 per nm², or 1/3 for each (1×1) cell of the unreconstructed face", "note": "Bonds cut: 5 Ti–O and 5 Ti–F. It had 1 of its 4 ligands, and took 3 from other atoms. With the rest in its lowest known form it would be 4.79 eV in r²SCAN+rVV10.", "r²SCAN+rVV10": 6.6, "RPBE": 3.06, "rev-vdW-DF2": 5.45, "HSE06": 5.4}, {"member": "2.6 per nm², or 1/2 for each (1×1) cell of the unreconstructed face", "note": "Bonds cut: 5 Ti–O and 4 Ti–F. It had 1 of its 4 ligands, and took 3 from other atoms.", "r²SCAN+rVV10": 5.1, "RPBE": 1.96, "rev-vdW-DF2": 4.14, "HSE06": 3.93}, {"member": "3.5 per nm², or 2/3 for each (1×1) cell of the unreconstructed face", "note": "Bonds cut: 4 Ti–O and 4 Ti–F. It had 2 of its 4 ligands, and took 2 from other atoms.", "r²SCAN+rVV10": 4.17, "RPBE": 1.03, "rev-vdW-DF2": 3.24, "HSE06": 2.92}, {"member": "5.2 per nm², or 1 for each (1×1) cell of the unreconstructed face", "note": "Bonds cut: 4 Ti–O and 4 Ti–F. It had 2 of its 4 ligands, and took 2 from other atoms.", "r²SCAN+rVV10": 4.12, "RPBE": 0.69, "rev-vdW-DF2": 3.13, "HSE06": 2.74}, {"member": "7.8 per nm², or 3/2 for each (1×1) cell of the unreconstructed face", "note": "Bonds cut: 4 Ti–F and 1 Ti–O. It had 4 of its 4 ligands already. With the rest in its lowest known form it would be 1.87 eV in r²SCAN+rVV10.", "r²SCAN+rVV10": 4.04, "RPBE": 1.27, "rev-vdW-DF2": 3.2, "HSE06": 2.81}], "agreement": {"margin": 0.03, "all methods": {"on_each_member's_sign": {"agree": 5, "disagree": 0}, "on_each_pair's_order": {"agree": 8, "disagree": 2}}, "RPBE against r²SCAN+rVV10": {"on_each_member's_sign": {"agree": 5, "disagree": 0}, "on_each_pair's_order": {"agree": 8, "disagree": 2}, "mean_difference": -3.2, "mean_absolute_difference_as_percent_of_the_mean_size": 66.7, "mean_absolute_difference_in_changes_between_members_as_percent_of_their_mean_size": 30.0}, "rev-vdW-DF2 against r²SCAN+rVV10": {"on_each_member's_sign": {"agree": 5, "disagree": 0}, "on_each_pair's_order": {"agree": 9, "disagree": 1}, "mean_difference": -0.974, "mean_absolute_difference_as_percent_of_the_mean_size": 20.3, "mean_absolute_difference_in_changes_between_members_as_percent_of_their_mean_size": 11.1}, "HSE06 against r²SCAN+rVV10": {"on_each_member's_sign": {"agree": 5, "disagree": 0}, "on_each_pair's_order": {"agree": 9, "disagree": 1}, "mean_difference": -1.25, "mean_absolute_difference_as_percent_of_the_mean_size": 25.9, "mean_absolute_difference_in_changes_between_members_as_percent_of_their_mean_size": 7.7}}}]}